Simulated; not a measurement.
{"formula": "La2SnO2Se3", "space_group": "Pnma", "property": "effective masses", "method": {"name": "r²SCAN without spin–orbit coupling or phonons, as the bare bands' conductivity masses, averaged over each edge's carriers at 300 K", "program": "The DFT code and BoltzTraP2 26.3.1", "known_error": "In our tests against HSE06 with spin–orbit coupling, r²SCAN's mean masses were 8% off for the electrons of 12 semiconductors and 13% off for the holes of nine, which were mostly too light."}, "notes": ["A carrier's mass is the harmonic mean over directions.", "The distance to the next band is the least at one k-point, among the states within 0.1 eV of the edge.", "Spin–orbit coupling on its heavy atoms can change the masses markedly.", "The remaining notes are on the crystal's structure and ground state.", "The gap in r²SCAN is typically 20 to 30% too narrow, by our tests.", "With spin–orbit coupling a gap in r²SCAN is usually too narrow, so it needn't be nearer the real one than the gap without."], "caution": "The crystal's structure or ground state is in some doubt; see the notes after the results.", "structure": {"cell": {"a": 6.013, "b": 19.98, "c": 5.984}, "sites": [["La", "8d", 0.2474, 0.0591, 0.0029], ["Sn", "4c", 0.3512, 0.25, 0.4269], ["O", "8d", 0.0009, 0.0006, 0.7486], ["Se", "4c", 0.2701, 0.25, 0.0023], ["Se", "8d", 0.2434, 0.1315, 0.5099]], "relaxed_in": "r²SCAN", "starting_structure": "a guess, made by putting other elements into another crystal's structure, and relaxing or resizing it with learned potentials"}, "values": {"electron_mass_mₑ": 0.49, "electron_masses_by_direction_mₑ": {"along b": 0.37, "along a": 0.56, "along c": 0.62}, "electron_density_of_states_mass_mₑ": 0.46, "effective_density_of_conduction_states_at_300_K_per_cm3": 7.8e+18, "conduction_bottom_at": "Γ", "distance_to_the_next_conduction_band_eV": 0.16, "hole_mass_mₑ": 1.4, "hole_masses_by_direction_mₑ": {"along a": 1.4, "along c": 1.4, "along b": 1.4}, "hole_density_of_states_mass_mₑ": 1.9, "effective_density_of_valence_states_at_300_K_per_cm3": 6.3e+19, "valence_top_at": "Γ", "distance_to_the_next_valence_band_eV": 0.0}, "ground_state": {"method": "r²SCAN", "program": "dft", "energy_above_hull_meV_per_atom": 0, "magnetic_order": "none"}, "notes_on_the_results": {"notes": ["The remaining notes are on the crystal's structure and ground state.", "The ground state's band edges weren't searched for again with spin–orbit coupling, so its gap with that may be too wide."]}, "run_times": {"this_property": ["r²SCAN single point with band energies, 6 runs (32 atoms, 16 k-points): from 26 s (bands at 27 k-points) to 2.1 min (bands at 254 k-points) on 16 vCPUs, summing to 8.0 min.", "BoltzTraP2, band interpolation and Boltzmann transport (32 atoms, 11 bands, 649 irreducible k-points): 17 s on 4 vCPUs (Intel Xeon).", "Together these used 2.2 vCPU-hours."]}}